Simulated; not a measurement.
{"material": "Ibam Ba₂ZnBi₂(110) on P4₂/mnm GeO₂(110)", "family": "junctions of semiconductors and insulators", "design": {"substrate": "GeO2", "film": "Ba2ZnBi2", "fit": 1}, "method": "One abrupt interface between two stoichiometric slabs in vacuum, at 0 K, with the film strained to the substrate. Indices are on the axes of each space group's standard setting. Each crystal was relaxed beforehand in r²SCAN+rVV10 in VASP. The learned potential PET-MAD ranked its faces and endings, and with D3 chose the arrangement, and but for magnetic metals and some other magnets set the film's thinning and inner displacements and each slab's far face, which DFT holds as they are. r²SCAN+rVV10 in our DFT code (PAW, 480 eV, dipole correction) relaxed up to 6 Å on each side of the interface, and the same atoms of each slab alone, for up to three pairs of endings. The values are those of the pair with the highest work of separation less the cost of its two cuts, which is the potential's less what the bare slabs gain in DFT. Band edges are those of the unstrained bulk crystals in HSE06, plus any spin–orbit shift from r²SCAN in VASP, lined up by the atoms' potentials in each slab's middle, and followed to the interface along any field there.", "check_against_measurements": {"summary": "The valence offsets were compared with published measurements on 103 pairs, whatever face was measured, and the conduction offsets on 40, many of them derived from measured gaps. They were 0.91 and 0.93 eV off (root mean square). Half of the valence offsets were within 0.38 eV, but 19 missed by over 1 eV, and the worst by 3.9 eV. Sorted afterwards, those with a face that is said to be made neutral by a partly filled plane, or with a warning of a field, did no better than predicting no change, and those with a gap of over 6 eV were about 1.2 eV off. The work and the dipole are unchecked. About a fifth of the library was added after this comparison: most of its magnets, ordered alloys and semimetals, every crystal of over 24 atoms, and those with Pr, Nd or a noble gas.", "properties": {"valence offset": {"bar": "missed, with a mean error in a change of 0.92 eV, against a bar of 0.35 and 1.76 for predicting no change", "least_change_taken_as_resolved": "0.95 eV"}, "conduction offset": {"bar": "missed, with a mean error in a change of 0.70 eV, against a bar of 0.35 and 1.42 for predicting no change", "least_change_taken_as_resolved": "0.95 eV"}}}, "known_limit": "Our DFT code often warns that a k-mesh, which is shifted off Γ, lacks the crystal's symmetry. For 107 bulk crystals with that warning, the HSE06 gaps were within 0.1 eV of VASP's. Its effect on the slabs is untested.", "warnings": ["Spin–orbit coupling may close or invert Ba₂ZnBi₂'s gap, which these edges don't allow for, so they may be out by a few tenths of an eV.", "Nothing tests how far the two crystals would react in time, or whether this interface could be grown. Other faces, endings or oxygen contents can give very different values."], "substrate": {"formula": "GeO2", "space_group": "P4_2/mnm", "lattice_lengths_A": [4.4, 4.4, 2.875], "face": "(110)", "cells_in_the_ending": 1, "outer_planes_before_relaxing": "O, Ge₂O₂ at 1.2 Å, O at 2.4 Å", "on_the_relaxed_bare_face": "each element's outermost atom lies at a depth of 0.0 Å for O and 1.1 Å for Ge", "hse06_gap_eV": 3.75, "r2scan_rvv10_gap_without_spin_orbit_coupling_eV": 2.51, "spin_orbit_coupling_included": true, "bare_ionisation_energy_eV": 9.37, "bare_electron_affinity_eV": 5.62}, "film": {"formula": "Ba2ZnBi2", "space_group": "Ibam", "lattice_lengths_A": [7.304, 14.387, 7.094], "face": "(110)", "cells_in_the_ending": 1, "outer_planes_before_relaxing": "Ba, Bi at 0.7 Å, Ba at 1.8 Å, Bi at 2.2 Å", "on_the_relaxed_bare_face": "each element's outermost atom lies at a depth of 0.0 Å for Ba, 0.5 Å for Bi and 2.7 Å for Zn", "note": "The lattice lengths are the unstrained crystal's, and the bare levels the strained film's.", "hse06_gap_eV": 0.03, "r2scan_rvv10_gap_without_spin_orbit_coupling_eV": 0.37, "spin_orbit_coupling_included": true, "bare_ionisation_energy_eV": 2.06, "bare_electron_affinity_eV": 2.03}, "fit": "1 cell of Ba₂ZnBi₂(110) on 3 of GeO₂(110), with [001] along [1-11], in 53.7 Å² and 148 atoms; the film is strained by −1.9% and −4.4% in the plane and +2.7% along its normal", "values": {"valence_offset_eV": 3.64, "conduction_offset_eV": -0.08, "work_of_separation_J_per_m2": 1.12, "shortest_distance_across_A": 2.52, "interface_dipole_eV": -3.67, "alignment": "between types I and II, as the two conduction edges are nearly level"}, "standard_errors": {}, "definitions": {"valence_offset_eV": "The film's valence edge less the substrate's.", "conduction_offset_eV": "The film's conduction edge less the substrate's.", "work_of_separation_J_per_m2": "The energy to part the interface into two relaxed slabs, with the film still strained.", "shortest_distance_across_A": "The shortest distance between an atom of the substrate and one of the film.", "interface_dipole_eV": "How far joining raises the film's levels against the substrate's, from where a common vacuum level puts them."}, "search": ["the learned potential PET-MAD, with D3's dispersion, relaxed 32 placings, and has a work of separation of 1.10 J/m² for this one", "GeO₂ ends, before relaxing and in one cell of its face, in O, Ge₂O₂ at 1.2 Å, O at 2.4 Å", "Ba₂ZnBi₂ ends, before relaxing and in one cell of its face, in Ba, Bi at 0.7 Å, Ba at 1.8 Å, Bi at 2.2 Å"], "other_endings": [], "bonding": "shortest distance across 2.52 Å (Ba–O, the film's atom first); contacts within 1.17 times their covalent radii and 0.7 Å of both atoms' shortest: Ba–O 7.5 per nm² at 2.52–2.98 Å, Bi–Ge 1.9 per nm² at 2.97 Å, Ba–Ge 1.9 per nm² at 3.21 Å", "structure": {"cell_A": [[2.875, 6.222, 0.0], [-5.751, 6.222, 0.0], [0.0, 0.0, 60.48]], "symbols": "O Ge Ge O O O O Ge Ge O O O O Ge Ge O O O O Ge Ge O O O O Ge Ge O O O O Ge Ge O O O O Ge Ge O O O O Ge Ge O O O O Ge Ge O O O O Ge Ge O O O O Ge Ge O O O O Ge Ge O O O O Ge Ge O O O O Ge Ge O O O O Ge Ge O O O O Ge Ge O O O O Ge Ge O O O O Ge Ge O O O Ba Bi Ba Bi Zn Zn Bi Ba Bi Ba Ba Bi Ba Bi Zn Zn Bi Ba Bi Ba Ba Bi Ba Bi Zn Zn Bi Ba Bi Ba Ba Bi Ba Bi Zn Zn Bi Ba Bi Ba", "substrate_atoms": 108, "positions_from_the_learned_potential_A": [[-2.88, 6.22, 7.46], [-2.88, 9.33, 8.84], [-1.44, 6.22, 8.53], [-1.44, 8.18, 8.56], [-1.44, 10.48, 8.55], [-2.87, 6.22, 9.9], [-2.88, 9.33, 10.64], [-2.88, 6.22, 11.77], [-1.44, 9.33, 11.88], [-4.31, 5.0, 11.83], [-1.44, 7.44, 11.82], [-2.88, 9.33, 13.04], [-2.88, 6.22, 13.73], [-2.88, 9.33, 14.94], [-1.44, 6.22, 14.94], [-1.44, 8.12, 14.94], [-1.44, 10.54, 14.94], [-2.88, 6.22, 16.15], [-2.88, 9.33, 16.84], [-2.88, 6.22, 18.05], [-1.44, 9.33, 18.05], [-4.31, 5.01, 18.05], [-1.44, 7.43, 18.05], [-2.88, 9.33, 19.26], [-2.88, 6.22, 19.95], [-2.87, 9.34, 21.15], [-1.44, 6.22, 21.08], [-1.44, 8.11, 21.21], [-1.44, 10.56, 21.19], [-2.87, 6.21, 22.35], [-2.86, 9.36, 23.1], [-2.87, 6.22, 24.13], [-1.43, 9.35, 24.41], [-4.31, 5.08, 24.48], [-1.44, 7.39, 24.46], [-2.88, 9.33, 25.54], [2.87, 6.22, 7.46], [-0.0, 3.11, 8.84], [-4.32, 6.22, 8.53], [-4.31, 8.18, 8.56], [1.44, 4.26, 8.55], [-2.87, 12.44, 9.9], [-0.0, 3.11, 10.64], [-2.88, 12.44, 11.77], [-4.31, 9.33, 11.88], [1.44, 5.0, 11.83], [-4.31, 7.44, 11.82], [0.0, 3.11, 13.04], [0.0, 0.0, 13.73], [0.0, 3.11, 14.94], [-4.31, 6.22, 14.94], [-4.31, 8.12, 14.94], [1.44, 4.32, 14.94], [0.0, 0.0, 16.15], [0.0, 3.11, 16.84], [0.0, 0.0, 18.05], [1.44, 3.11, 18.05], [1.44, 5.01, 18.05], [-4.31, 7.43, 18.05], [0.0, 3.11, 19.26], [0.0, 0.0, 19.95], [-0.0, 3.11, 21.15], [-4.31, 6.22, 21.09], [-4.31, 8.11, 21.2], [1.44, 4.33, 21.18], [-2.88, 12.43, 22.36], [-0.01, 3.13, 23.09], [0.0, 0.02, 24.14], [-4.31, 9.33, 24.32], [1.44, 5.08, 24.49], [-4.3, 7.4, 24.41], [0.02, 3.13, 25.51], [-0.0, 6.22, 7.46], [-0.0, 9.33, 8.84], [1.44, 6.22, 8.53], [-1.44, 1.96, 8.56], [-1.44, 4.26, 8.55], [0.0, 6.22, 9.9], [-0.0, 9.33, 10.64], [-0.0, 6.22, 11.77], [-1.44, 3.11, 11.88], [-1.44, 5.0, 11.83], [1.44, 7.44, 11.82], [-2.88, 3.11, 13.04], [0.0, 6.22, 13.73], [-2.88, 3.11, 14.94], [1.44, 6.22, 14.94], [-1.44, 1.9, 14.94], [-1.44, 4.32, 14.94], [0.0, 6.22, 16.15], [-2.88, 3.11, 16.84], [0.0, 6.22, 18.05], [-1.44, 3.11, 18.05], [-1.44, 5.01, 18.05], [1.44, 7.43, 18.05], [-2.88, 3.11, 19.26], [0.0, 6.22, 19.95], [-2.88, 3.11, 21.16], [1.44, 6.22, 21.09], [-1.44, 1.89, 21.2], [-1.44, 4.33, 21.19], [-0.0, 6.21, 22.35], [-2.88, 3.14, 23.13], [-0.0, 6.24, 24.12], [-1.44, 3.13, 24.41], [-1.44, 5.07, 24.48], [1.43, 7.4, 24.43], [-0.0, 9.32, 25.59], [0.26, 0.69, 53.02], [1.59, 3.84, 52.5], [-1.03, 8.63, 51.46], [-2.96, 5.75, 51.1], [-4.12, 8.2, 50.35], [-2.72, 11.24, 50.34], [-1.02, 1.26, 49.7], [-0.13, 4.61, 49.29], [-2.7, 9.38, 48.25], [-4.15, 6.29, 47.52], [0.2, 8.15, 46.56], [-1.26, 5.05, 45.83], [-3.88, 9.89, 44.81], [-0.09, 0.8, 44.36], [-1.3, 3.19, 43.7], [0.15, 6.29, 43.7], [-1.05, 8.7, 43.03], [-3.02, 5.83, 42.59], [0.11, 4.45, 41.57], [1.53, 7.57, 40.83], [-2.74, 9.43, 39.87], [-4.2, 6.32, 39.14], [-1.07, 4.94, 38.12], [-0.16, 8.29, 37.67], [-1.37, 10.69, 37.0], [-2.8, 7.57, 37.01], [-4.0, 9.98, 36.34], [-0.22, 0.88, 35.9], [-2.83, 5.72, 34.88], [-1.42, 8.84, 34.14], [0.06, 4.48, 33.18], [1.49, 7.62, 32.54], [-4.04, 6.17, 31.4], [-3.11, 9.52, 30.94], [1.32, 5.9, 30.37], [-0.18, 2.59, 30.34], [-1.23, 5.1, 29.66], [-0.21, 8.58, 28.22], [-0.0, 0.68, 28.31], [1.39, 3.83, 27.63]], "relaxed_positions_A": [[-2.88, 6.22, 7.46], [-2.88, 9.33, 8.84], [-1.44, 6.22, 8.53], [-1.44, 8.18, 8.56], [-1.44, 10.48, 8.55], [-2.87, 6.22, 9.9], [-2.88, 9.33, 10.64], [-2.88, 6.22, 11.77], [-1.44, 9.33, 11.88], [-4.31, 5.0, 11.83], [-1.44, 7.44, 11.82], [-2.88, 9.33, 13.04], [-2.88, 6.22, 13.73], [-2.88, 9.33, 14.94], [-1.44, 6.22, 14.94], [-1.44, 8.12, 14.94], [-1.44, 10.54, 14.94], [-2.88, 6.22, 16.15], [-2.88, 9.33, 16.84], [-2.88, 6.22, 18.05], [-1.44, 9.33, 18.05], [-4.31, 5.01, 18.05], [-1.44, 7.43, 18.05], [-2.88, 9.33, 19.26], [-2.88, 6.22, 19.95], [-2.87, 9.34, 21.18], [-1.44, 6.22, 21.08], [-1.44, 8.11, 21.19], [-1.43, 10.54, 21.17], [-2.86, 6.21, 22.34], [-2.86, 9.36, 23.11], [-2.88, 6.22, 24.12], [-1.43, 9.39, 24.42], [-4.25, 5.08, 24.53], [-1.43, 7.38, 24.45], [-2.87, 9.36, 25.55], [2.87, 6.22, 7.46], [-0.0, 3.11, 8.84], [-4.32, 6.22, 8.53], [-4.31, 8.18, 8.56], [1.44, 4.26, 8.55], [-2.87, 12.44, 9.9], [-0.0, 3.11, 10.64], [-2.88, 12.44, 11.77], [-4.31, 9.33, 11.88], [1.44, 5.0, 11.83], [-4.31, 7.44, 11.82], [0.0, 3.11, 13.04], [0.0, 0.0, 13.73], [0.0, 3.11, 14.94], [-4.31, 6.22, 14.94], [-4.31, 8.12, 14.94], [1.44, 4.32, 14.94], [0.0, 0.0, 16.15], [0.0, 3.11, 16.84], [0.0, 0.0, 18.05], [1.44, 3.11, 18.05], [1.44, 5.01, 18.05], [-4.31, 7.43, 18.05], [0.0, 3.11, 19.26], [0.0, 0.0, 19.95], [-0.0, 3.1, 21.18], [-4.37, 6.23, 21.19], [-4.3, 8.13, 21.18], [1.43, 4.31, 21.17], [-2.88, 12.43, 22.37], [-0.01, 3.15, 23.09], [0.02, 0.1, 25.04], [-4.31, 9.32, 24.3], [1.36, 5.05, 24.6], [-4.25, 7.42, 24.42], [-0.01, 3.01, 25.49], [-0.0, 6.22, 7.46], [-0.0, 9.33, 8.84], [1.44, 6.22, 8.53], [-1.44, 1.96, 8.56], [-1.44, 4.26, 8.55], [0.0, 6.22, 9.9], [-0.0, 9.33, 10.64], [-0.0, 6.22, 11.77], [-1.44, 3.11, 11.88], [-1.44, 5.0, 11.83], [1.44, 7.44, 11.82], [-2.88, 3.11, 13.04], [0.0, 6.22, 13.73], [-2.88, 3.11, 14.94], [1.44, 6.22, 14.94], [-1.44, 1.9, 14.94], [-1.44, 4.32, 14.94], [0.0, 6.22, 16.15], [-2.88, 3.11, 16.84], [0.0, 6.22, 18.05], [-1.44, 3.11, 18.05], [-1.44, 5.01, 18.05], [1.44, 7.43, 18.05], [-2.88, 3.11, 19.26], [0.0, 6.22, 19.95], [-2.88, 3.11, 21.19], [1.49, 6.22, 21.18], [-1.46, 1.91, 21.17], [-1.44, 4.33, 21.16], [-0.01, 6.21, 22.34], [-2.9, 3.13, 23.13], [0.02, 6.21, 24.11], [-1.46, 3.09, 24.39], [-1.43, 5.04, 24.43], [1.39, 7.4, 24.44], [-0.0, 9.3, 25.59], [0.24, 0.74, 52.7], [1.58, 3.89, 52.17], [-1.04, 8.68, 51.13], [-2.98, 5.8, 50.77], [-4.13, 8.25, 50.03], [-2.73, 11.29, 50.02], [-1.04, 1.31, 49.38], [-0.14, 4.66, 48.97], [-2.71, 9.43, 47.92], [-4.16, 6.34, 47.2], [0.19, 8.2, 46.23], [-1.27, 5.1, 45.5], [-3.89, 9.94, 44.48], [-0.1, 0.85, 44.04], [-1.31, 3.24, 43.37], [0.14, 6.34, 43.37], [-1.06, 8.75, 42.7], [-3.03, 5.88, 42.26], [0.1, 4.5, 41.24], [1.52, 7.61, 40.51], [-2.75, 9.48, 39.54], [-4.21, 6.37, 38.81], [-1.08, 4.99, 37.79], [-0.17, 8.34, 37.35], [-1.38, 10.74, 36.68], [-2.81, 7.62, 36.68], [-4.01, 10.02, 36.01], [-0.23, 0.93, 35.57], [-2.85, 5.77, 34.55], [-1.43, 8.89, 33.82], [0.05, 4.53, 32.85], [1.45, 7.67, 32.14], [-4.06, 6.19, 31.23], [-3.16, 9.51, 30.6], [1.39, 5.94, 29.97], [-0.23, 2.76, 30.01], [-1.24, 5.27, 29.37], [-0.32, 8.69, 28.04], [0.4, 0.66, 27.94], [1.33, 4.0, 27.39]], "largest_force_eV_per_A": 0.198}, "run_times": ["structure search with the learned potential PET-MAD and D3 (148 atoms): 698 s on 16 vCPUs (AMD EPYC).", "r²SCAN+rVV10 potentials and edges of a bulk crystal in our DFT code, 2 runs (6 to 10 atoms): 4 to 13 s each on 16 vCPUs (AMD EPYC).", "HSE06 band edges of a bulk crystal in our DFT code, 2 runs (6 to 10 atoms): 5 to 21 s each on 16 vCPUs (AMD EPYC).", "r²SCAN+rVV10 relaxation of a slab in our DFT code, 3 runs (40 to 148 atoms): 74 to 2,433 s each on 16 vCPUs (AMD EPYC, Intel Xeon).", "r²SCAN+rVV10 single point of a slab in our DFT code, 3 runs (40 to 148 atoms): 38 to 327 s each on 16 vCPUs (AMD EPYC, Intel Xeon)."]}